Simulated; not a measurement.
{"series": "The (111) films of NiAl (CsCl type) with both faces ending in Al, with Cl on the upper face", "what_changes": "the thickness", "about": "These values are gathered from the members' own records, and the series may have further members that aren't given here. A pair of members is compared in the methods that have both. The methods disagree on it if two put it in opposite orders, each by more than any stated margin, and it's otherwise too close to tell if one is within that margin. Signs are counted likewise. A percentage is null where the mean size is within the margin. Agreement between methods doesn't show that they're right.", "quantities": [{"quantity": "the ballistic conductance per area along [10-1], in 1/(fΩ m²)", "methods_and_checks": ["Plane-wave DFT in VASP, for perfect, free-standing cuts through the crystal, relaxed in r²SCAN, and scaled to each other method's lattice. The cover has one atom in each repeat of the bare film, or 7.1 per nm². It's perfectly ordered, so it changes the bands but scatters nothing. Its atoms lie 4.0 Å apart, in rows that are 3.5 Å apart and run at 60° to [10-1] and 30° to [1-21]. Sizes are nominal. The ballistic conductance counts the open channels at 300 K, and isn't a resistivity. It hasn't been checked against measurements."], "members": [{"member": "0.74 nm, of Al5Ni4Cl", "r²SCAN": 0.852, "PBEsol": 0.889, "RPBE": 0.884}, {"member": "1.07 nm, of Al7Ni6Cl", "r²SCAN": 0.66, "PBEsol": 0.689, "RPBE": 0.679}], "agreement": {"margin": 0.03, "all methods": {"on_each_member's_sign": {"agree": 2, "disagree": 0}, "on_each_pair's_order": {"agree": 1, "disagree": 0}}, "PBEsol against r²SCAN": {"on_each_member's_sign": {"agree": 2, "disagree": 0}, "on_each_pair's_order": {"agree": 1, "disagree": 0}, "mean_difference": 0.033, "mean_absolute_difference_as_percent_of_the_mean_size": 4.4, "mean_absolute_difference_in_changes_between_members_as_percent_of_their_mean_size": 4.2}, "RPBE against r²SCAN": {"on_each_member's_sign": {"agree": 2, "disagree": 0}, "on_each_pair's_order": {"agree": 1, "disagree": 0}, "mean_difference": 0.0255, "mean_absolute_difference_as_percent_of_the_mean_size": 3.4, "mean_absolute_difference_in_changes_between_members_as_percent_of_their_mean_size": 6.8}}}, {"quantity": "the ballistic conductance per area along [1-21], in 1/(fΩ m²)", "methods_and_checks": ["Plane-wave DFT in VASP, for perfect, free-standing cuts through the crystal, relaxed in r²SCAN, and scaled to each other method's lattice. The cover has one atom in each repeat of the bare film, or 7.1 per nm². It's perfectly ordered, so it changes the bands but scatters nothing. Its atoms lie 4.0 Å apart, in rows that are 3.5 Å apart and run at 60° to [10-1] and 30° to [1-21]. Sizes are nominal. The ballistic conductance counts the open channels at 300 K, and isn't a resistivity. It hasn't been checked against measurements."], "members": [{"member": "0.74 nm, of Al5Ni4Cl", "r²SCAN": 0.874, "PBEsol": 0.914, "RPBE": 0.908}, {"member": "1.07 nm, of Al7Ni6Cl", "r²SCAN": 0.666, "PBEsol": 0.696, "RPBE": 0.685}], "agreement": {"margin": 0.03, "all methods": {"on_each_member's_sign": {"agree": 2, "disagree": 0}, "on_each_pair's_order": {"agree": 1, "disagree": 0}}, "PBEsol against r²SCAN": {"on_each_member's_sign": {"agree": 2, "disagree": 0}, "on_each_pair's_order": {"agree": 1, "disagree": 0}, "mean_difference": 0.035, "mean_absolute_difference_as_percent_of_the_mean_size": 4.5, "mean_absolute_difference_in_changes_between_members_as_percent_of_their_mean_size": 4.8}, "RPBE against r²SCAN": {"on_each_member's_sign": {"agree": 2, "disagree": 0}, "on_each_pair's_order": {"agree": 1, "disagree": 0}, "mean_difference": 0.0265, "mean_absolute_difference_as_percent_of_the_mean_size": 3.4, "mean_absolute_difference_in_changes_between_members_as_percent_of_their_mean_size": 7.2}}}, {"quantity": "the adsorption energy over half a molecule, in eV", "methods_and_checks": ["Plane-wave DFT in VASP, for perfect, free-standing cuts through the crystal, relaxed in r²SCAN, and scaled to each other method's lattice. The cover has one atom in each repeat of the bare film, or 7.1 per nm². It's perfectly ordered, so it changes the bands but scatters nothing. Its atoms lie 4.0 Å apart, in rows that are 3.5 Å apart and run at 60° to [10-1] and 30° to [1-21]. Sizes are nominal. The ballistic conductance counts the open channels at 300 K, and isn't a resistivity. It hasn't been checked against measurements."], "members": [{"member": "0.74 nm, of Al5Ni4Cl", "r²SCAN": -2.57, "PBEsol": -2.32, "RPBE": -2.23}, {"member": "1.07 nm, of Al7Ni6Cl", "r²SCAN": -2.47, "PBEsol": -2.24, "RPBE": -2.14}], "agreement": {"margin": 0.03, "all methods": {"on_each_member's_sign": {"agree": 2, "disagree": 0}, "on_each_pair's_order": {"agree": 1, "disagree": 0}}, "PBEsol against r²SCAN": {"on_each_member's_sign": {"agree": 2, "disagree": 0}, "on_each_pair's_order": {"agree": 1, "disagree": 0}, "mean_difference": 0.24, "mean_absolute_difference_as_percent_of_the_mean_size": 9.5, "mean_absolute_difference_in_changes_between_members_as_percent_of_their_mean_size": 20.0}, "RPBE against r²SCAN": {"on_each_member's_sign": {"agree": 2, "disagree": 0}, "on_each_pair's_order": {"agree": 1, "disagree": 0}, "mean_difference": 0.335, "mean_absolute_difference_as_percent_of_the_mean_size": 13.3, "mean_absolute_difference_in_changes_between_members_as_percent_of_their_mean_size": 10.0}}}]}